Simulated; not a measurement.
{"material": "I4/mmm MoSi₂(001) on P-4m2 CdZnTe₂(001) [zincblende (100)]", "family": "metals on semiconductors and insulators", "design": {"substrate": "CdZnTe2", "film": "MoSi2", "fit": 1}, "method": "One abrupt interface between two stoichiometric slabs in vacuum, at 0 K, with the film strained to the substrate. Indices are on the axes of each space group's standard setting. Each crystal was relaxed beforehand in r²SCAN+rVV10 in VASP. The learned potential PET-MAD ranked its faces and endings, and with D3 chose the arrangement, and but for magnetic metals and some other magnets set the film's thinning and inner displacements and each slab's far face, which DFT holds as they are. r²SCAN+rVV10 in our DFT code (PAW, 480 eV, dipole correction) relaxed up to 6 Å on each side of the interface, and the same atoms of each slab alone, for up to three pairs of endings. The values are those of the pair with the highest work of separation less the cost of its two cuts, which is the potential's less what the bare slabs gain in DFT. Band edges are those of the unstrained bulk crystals in HSE06, plus any spin–orbit shift from r²SCAN in VASP, lined up by the atoms' potentials in each slab's middle, and followed to the interface along any field there.", "check_against_measurements": {"summary": "The barriers were compared with published measurements on 249 pairs, whatever face was measured and with a pair's two barriers related by its measured gap, and were 0.45 eV off for electrons and 0.53 for holes (root mean square), with the largest misses on wide gaps. Their differences between two substrates under one metal beat predicting none, though for electrons only narrowly without the gaps of over 5 eV, but those between two metals on one substrate didn't: they were 0.44 eV off against 0.38, though 70% of those measured at 0.2 eV or more had the right sign. The works were compared with those of 62 pairs, mostly from liquid drops on ceramics or glass and then raised by 28% (the median by which the solid metals' calculated surface energies exceed their liquids' measured surface tensions), and were 0.76 J/m² too high on average, most of all on nitrides, SiC and diamond, and their differences were worse than predicting none (1.04 against 0.54 J/m²). The dipole is unchecked. Where two metals' barriers were calculated to differ by 0.65 eV or more, the measured difference was typically a third of that, so a ranking of metals is the calculation's, and may not hold in real contacts. The 25 electron barriers that were calculated at 0.6 eV or less, with 1.5 eV or more for holes, were 0.5 eV too low on average. About a fifth of the library was added after this comparison: most of its magnets, ordered alloys and semimetals, every crystal of over 24 atoms, and those with Pr, Nd or a noble gas. Eleven electron barriers with those metals, seven of them Cr's, were then 0.77 eV off, or 0.43 without Cr on BN, which was 2.2 eV too low. Three more were stopped unfinished.", "properties": {"electron barrier": {"bar": "missed, with an error in a change of substrate of 0.63 eV, against a bar of 0.40 and 1.31 for predicting no change", "least_change_taken_as_resolved": "0.65 eV"}, "hole barrier": {"bar": "missed, with an error in a change of substrate of 0.80 eV, against a bar of 0.40 and 1.71 for predicting no change", "least_change_taken_as_resolved": "0.8 eV"}}, "failed": {"a barrier's change between two metals on one substrate": "an error of 0.44 eV, against a bar of 0.40 and 0.38 for predicting no change", "work of separation": "an error in a change of 1.04 J/m², against a bar of 0.45 and 0.54 for predicting no change"}}, "warnings": ["Under this face, CdZnTe₂'s ordered cell has planes with unlike shares of Cd and Zn, where a random alloy's are alike. So its bare levels and the values belong to this ordering and ending, and needn't be the alloy's.", "CdZnTe₂ is a small ordered cell, which stands for a crystal whose mixed atoms are usually disordered. Its gap and band edges may differ from a random one's by a few tenths of an eV.", "Nothing tests how far the two crystals would react in time, or whether this interface could be grown. Other faces, endings or oxygen contents can give very different values."], "caution": "Some of these results are doubtful; see the notes after them.", "substrate": {"formula": "CdZnTe2", "space_group": "P-4m2", "lattice_lengths_A": [4.431, 4.431, 6.381], "face": "(001)", "cells_in_the_ending": 2, "outer_planes_before_relaxing": "Zn, Te₂ at 1.5 Å", "on_the_relaxed_bare_face": "each element's outermost atom lies at a depth of 0.0 Å for Te, 0.0 Å for Zn and 1.8 Å for Cd", "hse06_gap_eV": 1.53, "r2scan_rvv10_gap_without_spin_orbit_coupling_eV": 1.36, "spin_orbit_coupling_included": true, "bare_ionisation_energy_eV": 5.2, "bare_electron_affinity_eV": 3.67}, "film": {"formula": "MoSi2", "space_group": "I4/mmm", "lattice_lengths_A": [3.198, 3.198, 7.817], "face": "(001)", "cells_in_the_ending": 1, "outer_planes_before_relaxing": "Si, Mo at 1.3 Å, Si at 2.6 Å", "on_the_relaxed_bare_face": "each element's outermost atom lies at a depth of 0.0 Å for Si and 1.3 Å for Mo", "note": "The lattice lengths are the unstrained crystal's, and the bare levels the strained film's.", "bare_work_function_eV": 4.66}, "fit": "4 cells of MoSi₂(001) on 2 of CdZnTe₂(001), with [010] along [110], in 39.3 Å² and 68 atoms; the film is strained by −2.0% and −2.0% in the plane and +1.1% along its normal", "values": {"electron_barrier_eV": 0.78, "hole_barrier_eV": 0.75, "work_of_separation_J_per_m2": 1.02, "shortest_distance_across_A": 2.61, "interface_dipole_eV": 0.21}, "standard_errors": {}, "definitions": {"electron_barrier_eV": "The substrate's conduction edge less the Fermi level.", "hole_barrier_eV": "The Fermi level less the substrate's valence edge.", "work_of_separation_J_per_m2": "The energy to part the interface into two relaxed slabs, with the film still strained.", "shortest_distance_across_A": "The shortest distance between an atom of the substrate and one of the film.", "interface_dipole_eV": "How far joining raises the film's levels against the substrate's, from where a common vacuum level puts them."}, "search": ["the learned potential PET-MAD, with D3's dispersion, relaxed 32 placings, and has a work of separation of 1.01 J/m² for this one", "CdZnTe₂(001) is made neutral by a partly filled outer plane, and ends, before relaxing and in 2 cells of its face, in Zn, Te₂ at 1.5 Å", "MoSi₂ ends, before relaxing and in one cell of its face, in Si, Mo at 1.3 Å, Si at 2.6 Å", "CdZnTe₂'s indices are on its ordered cell's axes, and its (001) is the (100) face of its parent zincblende"], "other_endings": [], "bonding": "shortest distance across 2.61 Å (Si–Zn, the film's atom first); contacts within 1.17 times their covalent radii and 0.7 Å of both atoms' shortest: Si–Zn 5.1 per nm² at 2.61 Å, Si–Te 5.1 per nm² at 2.69–2.71 Å, Mo–Zn 2.5 per nm² at 2.87 Å", "structure": {"cell_A": [[4.431, 4.431, 0.0], [-4.431, 4.431, 0.0], [0.0, 0.0, 50.4]], "symbols": "Zn Te Te Cd Cd Te Te Zn Zn Te Te Cd Cd Te Te Zn Zn Te Te Cd Cd Te Te Zn Zn Te Te Cd Cd Te Te Zn Si Mo Si Si Mo Si Si Mo Si Si Mo Si Si Mo Si Si Mo Si Si Mo Si Si Mo Si Si Mo Si Si Mo Si Si Mo Si Si Mo Si", "substrate_atoms": 32, "positions_from_the_learned_potential_A": [[2.22, 2.22, 7.42], [2.22, 4.67, 7.43], [-2.21, 4.21, 7.43], [-4.42, 4.43, 9.21], [0.01, 4.43, 9.21], [-0.01, 6.64, 10.95], [0.01, 2.21, 10.95], [2.22, 2.22, 12.4], [2.22, 6.65, 12.4], [2.22, 4.43, 13.86], [-2.22, 4.43, 13.86], [0.0, 0.0, 15.59], [0.0, 4.43, 15.59], [0.0, 6.65, 17.32], [0.0, 2.22, 17.32], [2.22, 2.22, 18.78], [2.22, 6.65, 18.78], [2.22, 4.43, 20.24], [-2.22, 4.43, 20.24], [0.0, 0.0, 21.97], [0.0, 4.43, 21.97], [0.0, 6.65, 23.7], [0.0, 2.22, 23.7], [2.22, 2.22, 25.16], [2.22, 6.65, 25.16], [2.23, 4.43, 26.61], [-2.18, 4.43, 26.65], [-4.41, 4.43, 28.33], [0.07, 4.44, 28.35], [-0.3, 6.65, 30.03], [-0.01, 2.21, 30.04], [-2.37, 2.77, 30.98], [2.13, 4.44, 42.98], [-0.09, 4.44, 41.69], [2.13, 4.44, 40.44], [4.34, 4.44, 39.13], [2.12, 4.44, 37.84], [-0.1, 4.44, 36.54], [2.12, 4.45, 35.22], [-0.09, 4.44, 33.96], [2.12, 4.44, 32.65], [-0.09, 2.23, 42.98], [2.13, 6.66, 41.69], [-0.09, 2.23, 40.44], [2.12, 2.22, 39.13], [-0.09, 2.23, 37.84], [2.12, 6.66, 36.54], [-0.1, 2.22, 35.25], [2.12, 6.65, 33.94], [-0.07, 2.21, 32.71], [-0.09, 6.66, 42.98], [2.13, 2.23, 41.69], [-0.09, 6.66, 40.44], [2.12, 6.66, 39.13], [-0.09, 6.66, 37.84], [2.12, 2.22, 36.54], [-0.09, 6.65, 35.25], [2.12, 2.23, 33.98], [-0.11, 6.64, 32.71], [-2.3, 4.44, 42.98], [4.34, 4.44, 41.69], [-2.3, 4.44, 40.44], [-0.09, 4.44, 39.13], [-2.31, 4.44, 37.84], [4.34, 4.44, 36.54], [-2.31, 4.44, 35.21], [4.33, 4.44, 33.97], [-2.31, 4.5, 32.6]], "relaxed_positions_A": [[2.22, 2.22, 7.42], [2.22, 4.67, 7.43], [-2.21, 4.21, 7.43], [-4.42, 4.43, 9.21], [0.01, 4.43, 9.21], [-0.01, 6.64, 10.95], [0.01, 2.21, 10.95], [2.22, 2.22, 12.4], [2.22, 6.65, 12.4], [2.22, 4.43, 13.86], [-2.22, 4.43, 13.86], [0.0, 0.0, 15.59], [0.0, 4.43, 15.59], [0.0, 6.65, 17.32], [0.0, 2.22, 17.32], [2.22, 2.22, 18.78], [2.22, 6.65, 18.78], [2.22, 4.43, 20.24], [-2.22, 4.43, 20.24], [0.0, 0.0, 21.97], [0.0, 4.43, 21.97], [0.0, 6.65, 23.7], [0.0, 2.22, 23.7], [2.22, 2.22, 25.16], [2.22, 6.65, 25.16], [2.25, 4.44, 26.62], [-2.18, 4.43, 26.63], [-4.38, 4.42, 28.35], [0.06, 4.46, 28.36], [-0.35, 6.66, 30.04], [0.05, 2.22, 30.04], [-2.35, 2.23, 31.1], [2.12, 4.44, 43.05], [-0.1, 4.44, 41.77], [2.12, 4.44, 40.52], [4.33, 4.44, 39.2], [2.11, 4.44, 37.91], [-0.1, 4.44, 36.58], [2.11, 4.44, 35.23], [-0.1, 4.44, 33.98], [2.11, 4.49, 32.54], [-0.09, 2.22, 43.05], [2.12, 6.66, 41.77], [-0.1, 2.22, 40.52], [2.12, 2.22, 39.2], [-0.1, 2.22, 37.91], [2.11, 6.66, 36.59], [-0.11, 2.22, 35.29], [2.11, 6.66, 33.97], [-0.08, 2.22, 32.73], [-0.09, 6.66, 43.05], [2.12, 2.23, 41.77], [-0.1, 6.66, 40.52], [2.12, 6.65, 39.2], [-0.1, 6.65, 37.91], [2.11, 2.22, 36.58], [-0.1, 6.65, 35.29], [2.12, 2.22, 34.03], [-0.12, 6.65, 32.73], [-2.31, 4.44, 43.05], [4.33, 4.44, 41.77], [-2.31, 4.44, 40.52], [-0.1, 4.44, 39.2], [-2.32, 4.44, 37.91], [4.33, 4.44, 36.58], [-2.32, 4.44, 35.23], [4.33, 4.44, 33.98], [-2.32, 4.4, 32.55]], "largest_force_eV_per_A": 0.027}, "notes_on_the_results": {"known_limit": "Against measurements of liquid metals on crystals with a gap, this method's works of separation did worse than predicting no change. They are those of ideal, clean faces, and can be many times the measured ones, above all on diamond, SiC and nitrides. ", "warnings": ["CdZnTe₂'s bare levels, and so the dipole, are those of its partly filled plane, and may be far from a real surface's. So may the line-up, where the crystals hardly bond.", "Alone, the slab of CdZnTe₂ has rearranged, moving an atom of Zn by 1.4 Å. Its bare levels are that slab's, and the work is measured against it."]}, "run_times": ["structure search with the learned potential PET-MAD and D3 (68 atoms): 118 s on 16 vCPUs (AMD EPYC).", "r²SCAN+rVV10 potentials and edges of a bulk crystal in our DFT code (4 atoms): 5 s on 16 vCPUs (AMD EPYC).", "HSE06 band edges of a bulk crystal in our DFT code (4 atoms): 8 s on 16 vCPUs (AMD EPYC).", "r²SCAN+rVV10 relaxation of a slab in our DFT code, 3 runs (32 to 68 atoms): 34 to 823 s each on 16 vCPUs (AMD EPYC, Intel Xeon).", "r²SCAN+rVV10 single point of a slab in our DFT code, 3 runs (32 to 68 atoms): 35 to 217 s each on 16 vCPUs (AMD EPYC, Intel Xeon)."]}